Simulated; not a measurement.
{"formula": "Fr2ZrTe3O12", "space_group": "R-3m", "property": "orbital make-up of the electronic states", "method": {"name": "r²SCAN, with Löwdin's projections of the states", "program": "our DFT code", "known_error": "In our tests on 61 crystals, our DFT code and VASP agreed within 0.05 eV on a centre and 1 point on a share nine times in ten, but another choice of orbitals often changes a share by 10 to 60% of itself, and typically moves a centre by 0.1 eV, or by 0.3 for an early metal's d and 0.7 for a metal's p."}, "notes": ["Our DFT code projects the states on free atoms' orbitals, made orthogonal by Löwdin's method, and our own script averages over energy, so counts and shares are approximate.", "A shell's centre is the mean energy of the middle 80% of its filled states, over all its element's atoms, and its marks are the means around their 10% and 90% points. Its count includes its share of the bonds, so a formally empty shell has one too.", "What a shell has below the lowest energy that is counted, as in the 2s bands of N, O and F, is left out, so its count can be short.", "Energies are from the valence-band top, and states are counted down to −12 eV, or −17 for Te 5s. A shell may have gaps between its marks, so its centre is a mean and needn't be a level. Weight in a distant band can pull a mark far out, and the centre too.", "The shares of the highest filled and the lowest empty state are means over any states that are degenerate with them. Those within 0.3 eV can differ, since a flatter band nearby can outweigh that state.", "The rest of the states lies in shells that aren't named, such as most elements' outer s, or in no orbital, as between the atoms. Most metals' empty p shells aren't projected on, so their neighbours' counts and shares take in part of that weight.", "These states are calculated without spin–orbit coupling, which would split Te 5p.", "The remaining notes are on the crystal's structure and ground state.", "Nearly all the compounds of Fr from which the hull is built are copies of like elements' compounds, so a missing competing phase is likelier than usual.", "The gap in r²SCAN is typically 20 to 30% too narrow, by our tests."], "values": {"filled_shells": {"Zr 4d": {"electrons_per_atom": 1.8, "centre_eV": -3.03, "lower_mark_eV": -6.0, "upper_mark_eV": -1.0}, "Te 5s": {"electrons_per_atom": 0.7, "centre_eV": -9.65, "lower_mark_eV": -10.8, "upper_mark_eV": -6.2}, "Te 5p": {"electrons_per_atom": 1.2, "centre_eV": -5.54, "lower_mark_eV": -8.2, "upper_mark_eV": -3.1}, "O 2p": {"electrons_per_atom": 5.0, "centre_eV": -2.16, "lower_mark_eV": -6.0, "upper_mark_eV": -0.4}}, "shares_within_0.3_eV_of_the_valence_band_top_percent": {"O 2p": 97, "Zr 4d": 1, "the rest": 2}, "shares_within_0.3_eV_of_the_conduction_band_bottom_percent": {"O 2p": 42, "Te 5s": 32, "Zr 4d": 7, "the rest": 20}, "shares_of_the_highest_filled_state_percent": {"O 2p": 98, "the rest": 1}, "shares_of_the_lowest_empty_state_percent": {"O 2p": 40, "Te 5s": 31, "Zr 4d": 6, "the rest": 22}}, "structure": {"cell": {"a": 7.274, "c": 18.352}, "sites": [["Fr", "6c", 0, 0, 0.3739], ["Zr", "3a", 0, 0, 0], ["Te", "9d", 0.5, 0, 0.5], ["O", "18h", 0.13, 0.87, 0.1878], ["O", "18h", 0.1327, 0.8673, 0.9327]], "relaxed_in": "r²SCAN", "starting_structure": "a guess, made by putting other elements into another crystal's structure, with its cell estimated from like compounds, by learned potentials and a fit to DFT's volumes"}, "ground_state": {"method": "r²SCAN", "program": "our DFT code", "energy_above_hull_meV_per_atom": 0, "magnetic_order": "none"}, "run_times": {"this_property": ["Our DFT code, r²SCAN single point with density of states (18 atoms, 5×5×5 k-mesh, 10×10×10 k-mesh for the density of states): 44 s on 16 vCPUs (Intel Xeon)."]}}